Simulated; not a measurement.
{"property": "how strain changes a point defect's energies", "host": "diamond", "formula": "C", "defect": "B on a site of C paired with an interstitial C", "symbol": "B_C–C_i", "method": "Plane-wave PAW DFT, in a supercell of 256 sites with one k-point away from Γ, Gaussian smearing of 0.01 eV and no symmetry, at 0 K and without vibrations, dispersion or spin–orbit coupling. Each charge starts from its own lowest site, structure and spin, which a search of many sites, rebonded shapes and random moves had found in r²SCAN and HSE06, without strain and with an older build. Other low shapes or spins were tried again here, and any that came lower was taken. HSE06 relaxed the atoms to 0.005 eV/Å without strain, and to 0.01 at each strain of the series. DD-r²SCAN and r²SCAN each moved the atoms again, without strain. Each method has its own lattice and elastic constants, and its cutoff's middle is 390 eV in HSE06, 450 eV in DD-r²SCAN and 450 eV in r²SCAN. DD-r²SCAN is a dielectric-dependent global hybrid on r²SCAN, whose 17.3% of exact exchange is the inverse of r²SCAN's optical permittivity. G₀W₀ gives only the slope of the host's gap, on r²SCAN's orbitals and lattice and among 6×6×6 k-points. Each relaxed cell was searched for lower electronic states, with an open shell's net spin held. A strained one starts from the unstrained structure and magnetic order, so another form may come lower under strain. Dipoles come from the stress less the perfect supercell's, averaged over the defect's own symmetry. Charged formation energies have Kumagai and Oba's correction, with r²SCAN's static permittivity and its slope in the strain. Their dipoles take the band edge's own slope, in place of the program's estimated offset.", "known_error": "Against measurements, and as a share of their mean size, HSE06 missed the volumes of 12 dopants in Si, Ge, GaAs and diamond by 20% on average, the pressure shifts of 16 levels in Si, Ge, GaAs and InP by 19%, and the traceless dipoles of 6 defects in Si and diamond by 26%, with every clear sign right. Most of those levels' shifts are largely the band's own. No other host was checked, and so no oxide or nitride.", "definitions": "Strain and stress are positive in tension. The conventional cell's a lies along x and its b in the plane of x and y, and tensors are listed as xx, yy, zz, yz, xz and xy. The elastic dipole is minus the formation energy's slope in the strain, with the atoms' chemical potentials fixed. The relaxation volume is that energy's slope in the pressure, where 1 Å³ is 6.24 meV/GPa. It's the crystal's change of volume at a fixed number of sites. An atom's listed neighbours are only its nearest, and may leave out bonds that are over about a tenth longer. A charged defect's values depend on where its electrons go, and have the Fermi level tied to the valence band's top unless they name the conduction band. Where a strain splits either edge, dipoles and slopes take its mean, while the series takes the highest valence state and the lowest conduction one. Under biaxial strain the crystal is a film on the named plane with a free face, and under uniaxial stress a bar along the named direction with free sides, both by linear elasticity. Slopes are for the printed orientation under each equivalent plane or direction. The series takes at each sign the one that lowers the energy most, as if the defect could turn. Each charge is oriented and turned by itself, so the difference of two charges' printed slopes needn't be a level's.", "notes": ["At the charge -1: Another spin lay close in the search, so the spin is uncertain.", "By the search it can also take the charge -2, at which it wasn't strained."], "host_crystal": {"space_group": "Fd-3m", "a_b_c_Å": {"HSE06": [3.545, 3.545, 3.545], "DD-r²SCAN": [3.546, 3.546, 3.546], "r²SCAN": [3.56, 3.56, 3.56]}, "volume_per_atom_Å3": {"HSE06": 5.57, "DD-r²SCAN": 5.57, "r²SCAN": 5.64}, "bulk_modulus_GPa": {"HSE06": 471, "DD-r²SCAN": 471, "r²SCAN": 451}, "elastic_constants_in_HSE06_GPa": {"C11": 1138, "C12": 137, "C44": 609}, "band_gap_eV": {"HSE06": 5.33, "DD-r²SCAN": 5.62, "r²SCAN": 4.36}, "gap_under_pressure_meV_per_GPa": {"HSE06": 5.3, "DD-r²SCAN": 5.4, "r²SCAN": 5.1, "G₀W₀": 6.2}, "dipole_to_add_per_unit_charge_for_the_conduction_band_in_HSE06_eV": [2.5, 2.5, 2.5, 0.0, 0.0, 0.0]}, "states": [{"charge": 1, "net_spin_μB": 0, "structure_in_HSE06": {"point_group_within_0.04_Å": "mm2", "in_words": "One B has 3 C at 1.32 to 1.46 Å, and lies 0.69 Å from a site of C, which in the perfect crystal has 4 neighbours at a mean 1.53 Å. One C has 1 B at 1.32 Å and 2 C at 1.40 Å, and lies 0.64 Å from a site of C, which in the perfect crystal has 4 neighbours at a mean 1.53 Å.", "nearest_atoms_Å": ["B 0.00 0.66 0.00", "C 0.00 -0.66 0.00", "C 0.94 -1.10 -0.94", "C -0.94 -1.10 0.94", "C -0.99 1.04 -0.99", "C 0.99 1.04 0.99"]}, "Bader_charges_and_volumes_in_HSE06": "B +2.04 e and 1.7 Å³; C -0.77 e and 6.5 Å³", "elastic_dipole_eV": {"HSE06": [22.4, 50.6, 22.4, 0.0, 5.2, 0.0], "DD-r²SCAN": [22.4, 51.9, 22.4, 0.0, 5.2, 0.0], "r²SCAN": [21.9, 50.9, 21.9, 0.0, 5.0, 0.0]}, "relaxation_volume_Å3": {"HSE06": 10.8, "DD-r²SCAN": 11.0, "r²SCAN": 11.2}, "relaxation_volume_with_the_Fermi_level_at_the_conduction_band_Å3": {"HSE06": 11.7, "DD-r²SCAN": 11.8, "r²SCAN": 12.0}, "slopes_of_the_formation_energy": {"meV_per_%_of_biaxial_strain": {"(0 0 1), (1 0 0)": {"HSE06": -676, "DD-r²SCAN": -693, "r²SCAN": -680}, "(0 1 0)": {"HSE06": -326, "DD-r²SCAN": -332, "r²SCAN": -328}}, "meV_per_%_of_strain_under_uniaxial_stress": {"[1 1 0], [1 -1 0], [0 1 1], [0 1 -1]": {"HSE06": -334, "DD-r²SCAN": -343, "r²SCAN": -336}, "[1 0 -1]": {"HSE06": -109, "DD-r²SCAN": -112, "r²SCAN": -111}, "[1 0 1]": {"HSE06": -213, "DD-r²SCAN": -217, "r²SCAN": -213}}}}, {"charge": 0, "net_spin_μB": 1, "structure_in_HSE06": {"point_group_within_0.04_Å": "1", "in_words": "One B has 4 C at 1.53 to 1.60 Å, and lies on a site of C, which in the perfect crystal has 4 neighbours at a mean 1.53 Å. One C lies between the sites, with 2 C at 1.25 to 1.35 Å and 1 B at 1.53 Å. One C has 1 C at 1.25 Å and 2 C at 1.43 to 1.44 Å, and lies 0.55 Å from a site of C, which in the perfect crystal has 4 neighbours at a mean 1.53 Å. The host's other largest moves are C by 0.33 Å. The largest moments, in μB, are 0.46 on C.", "nearest_atoms_Å": ["B 0.64 -0.60 0.61", "C -0.47 -0.29 -0.40", "C -0.16 0.90 -0.20", "C -1.30 -0.77 -1.36", "C 0.69 1.44 -1.22", "C -1.16 1.45 0.67", "C 1.52 -1.45 -0.37", "C -0.33 -1.46 1.50", "C 1.50 0.44 1.46"]}, "Bader_charges_and_volumes_in_HSE06": "B +1.89 e and 2.0 Å³; C -0.45 e and 6.1 Å³; C -0.15 e and 5.4 Å³", "elastic_dipole_eV": {"HSE06": [21.6, 52.7, 24.9, 14.2, 1.9, 14.7], "DD-r²SCAN": [23.3, 54.3, 23.3, 14.5, 2.1, 14.5], "r²SCAN": [22.6, 53.2, 22.6, 13.8, 1.9, 13.8]}, "relaxation_volume_Å3": {"HSE06": 11.3, "DD-r²SCAN": 11.4, "r²SCAN": 11.7}, "slopes_of_the_formation_energy": {"meV_per_%_of_biaxial_strain": {"(0 0 1)": {"HSE06": -684, "DD-r²SCAN": -724, "r²SCAN": -710}, "(0 1 0)": {"HSE06": -338, "DD-r²SCAN": -346, "r²SCAN": -338}, "(1 0 0)": {"HSE06": -724, "DD-r²SCAN": -724, "r²SCAN": -710}}, "meV_per_%_of_strain_under_uniaxial_stress": {"[1 1 0]": {"HSE06": -487, "DD-r²SCAN": -505, "r²SCAN": -490}, "[1 -1 0]": {"HSE06": -190, "DD-r²SCAN": -212, "r²SCAN": -211}, "[1 0 -1]": {"HSE06": -148, "DD-r²SCAN": -150, "r²SCAN": -147}, "[0 1 1]": {"HSE06": -502, "DD-r²SCAN": -505, "r²SCAN": -490}, "[1 0 1]": {"HSE06": -187, "DD-r²SCAN": -192, "r²SCAN": -186}, "[0 1 -1]": {"HSE06": -215, "DD-r²SCAN": -212, "r²SCAN": -211}}}}, {"charge": -1, "net_spin_μB": 0, "structure_in_HSE06": {"point_group_within_0.04_Å": "m", "in_words": "One B has 4 C at 1.59 to 1.61 Å, and lies on a site of C, which in the perfect crystal has 4 neighbours at a mean 1.53 Å. One C has 3 C at 1.29 to 1.41 Å, and lies 0.66 Å from a site of C, which in the perfect crystal has 4 neighbours at a mean 1.53 Å. One C has 3 C at 1.29 to 1.41 Å, and lies 0.64 Å from a site of C, which in the perfect crystal has 4 neighbours at a mean 1.53 Å. The largest moments, in μB, are 0.42 on C and -0.41 on C.", "nearest_atoms_Å": ["B -1.16 0.01 -1.16", "C 0.60 0.64 0.60", "C 0.56 -0.65 0.56", "C 1.53 1.10 1.53", "C 1.50 -1.12 -0.37", "C -0.37 -1.12 1.50", "C -0.34 1.12 -0.34", "C -0.27 -0.93 -2.09", "C -2.09 0.91 -2.09", "C -2.09 -0.93 -0.27"]}, "Bader_charges_and_volumes_in_HSE06": "B +1.94 e and 2.0 Å³; C -0.10 e and 5.4 Å³; C -0.10 e and 5.4 Å³", "elastic_dipole_eV": {"HSE06": [21.6, 65.7, 21.6, 1.4, -0.3, 1.4], "DD-r²SCAN": [21.6, 67.1, 21.6, 1.3, -0.3, 1.3], "r²SCAN": [20.8, 65.5, 20.8, 1.3, -0.3, 1.3]}, "relaxation_volume_Å3": {"HSE06": 12.4, "DD-r²SCAN": 12.5, "r²SCAN": 12.7}, "relaxation_volume_with_the_Fermi_level_at_the_conduction_band_Å3": {"HSE06": 11.5, "DD-r²SCAN": 11.6, "r²SCAN": 11.9}, "slopes_of_the_formation_energy": {"meV_per_%_of_biaxial_strain": {"(0 0 1), (1 0 0)": {"HSE06": -821, "DD-r²SCAN": -839, "r²SCAN": -819}, "(0 1 0)": {"HSE06": -274, "DD-r²SCAN": -283, "r²SCAN": -276}}, "meV_per_%_of_strain_under_uniaxial_stress": {"[1 1 0], [0 1 1]": {"HSE06": -421, "DD-r²SCAN": -429, "r²SCAN": -417}, "[1 -1 0], [0 1 -1]": {"HSE06": -392, "DD-r²SCAN": -402, "r²SCAN": -390}, "[1 0 -1]": {"HSE06": -139, "DD-r²SCAN": -143, "r²SCAN": -139}, "[1 0 1]": {"HSE06": -133, "DD-r²SCAN": -137, "r²SCAN": -133}}}}], "levels": [{"transition": "(+1/0)", "above_the_valence_band_eV": {"HSE06": 1.22, "DD-r²SCAN": 1.22, "r²SCAN": 0.63}, "growth_of_its_distance_from_the_valence_band_meV_per_GPa": {"HSE06": 3, "DD-r²SCAN": 3, "r²SCAN": 3}, "growth_of_its_distance_from_the_conduction_band_meV_per_GPa": {"HSE06": 3, "DD-r²SCAN": 2, "r²SCAN": 2}}, {"transition": "(0/-1)", "above_the_valence_band_eV": {"HSE06": 2.39, "DD-r²SCAN": 2.35, "r²SCAN": 1.8}, "growth_of_its_distance_from_the_valence_band_meV_per_GPa": {"HSE06": 7, "DD-r²SCAN": 7, "r²SCAN": 6}, "growth_of_its_distance_from_the_conduction_band_meV_per_GPa": {"HSE06": -2, "DD-r²SCAN": -1, "r²SCAN": -1}}], "agreement_of_the_methods": "Each of the defect's volumes and slopes has 3 methods. Of the 26 that aren't close to zero, they agree on every sign, and their range is a median 3% of the largest size. They agree on the order of the charges' volumes.", "series_in_HSE06": {"hydrostatic_pressure": {"volume_change_%": [-1.5, 0.0, 1.5], "pressure_GPa": [7.27, 0.0, -6.85], "band_gap_eV": [5.365, 5.327, 5.29], "charge_+1": {"change_in_formation_energy_meV": [482, 0, -471], "the_same_at_the_conduction_band_meV": [520, 0, -508], "mean_distance_from_B_to_its_3_nearest_C_Å": [1.406, 1.411, 1.417], "mean_distance_from_C_to_its_1_nearest_B_Å": [1.318, 1.323, 1.327]}, "charge_0": {"change_in_formation_energy_meV": [501, 0, -491], "mean_distance_from_B_to_its_4_nearest_C_Å": [1.558, 1.565, 1.573], "mean_distance_from_C_to_its_2_nearest_C_Å": [1.294, 1.298, 1.303], "mean_distance_from_C_to_its_1_nearest_C_Å": [1.247, 1.25, 1.253]}, "charge_-1": {"change_in_formation_energy_meV": [551, 0, -540], "mean_distance_from_B_to_its_4_nearest_C_Å": [1.59, 1.599, 1.608], "mean_distance_from_C_to_its_3_nearest_C_Å": [1.363, 1.368, 1.373]}, "(+1/0)_above_the_valence_band_eV": [1.243, 1.224, 1.203], "(0/-1)_above_the_valence_band_eV": [2.44, 2.39, 2.341]}, "biaxial_strain_on_(0 0 1)_unless_another_is_named": {"strain_%": [-2.0, -1.0, 0.0, 1.0, 2.0], "stress_GPa": [-26.75, -12.89, 0.0, 11.97, 23.08], "volume_change_per_unit_strain": 1.76, "band_gap_eV": [5.068, 5.2, 5.327, 4.951, 4.59], "rise_of_the_valence_top_beyond_its_mean_slope_meV": [146, 69, 0, 130, 254], "what_spin–orbit_coupling_would_add_to_that_rise_meV": [0, 0, 0, -5, -5], "charge_+1": {"plane": ["(0 1 0)", "(0 1 0)", null, "(0 0 1)", "(0 0 1)"], "change_in_formation_energy_meV": [810, 398, 0, -543, -1086], "the_same_at_the_conduction_band_meV": [551, 271, 0, -919, -1823], "mean_distance_from_B_to_its_3_nearest_C_Å": [1.397, 1.404, 1.411, 1.417, 1.423], "mean_distance_from_C_to_its_1_nearest_B_Å": [1.318, 1.32, 1.323, 1.329, 1.336]}, "charge_0": {"plane": ["(0 1 0)", "(0 1 0)", null, "(1 0 0)", "(1 0 0)"], "change_in_formation_energy_meV": [686, 340, 0, -728, -1466], "mean_distance_from_B_to_its_4_nearest_C_Å": [1.543, 1.554, 1.565, 1.572, 1.576], "mean_distance_from_C_to_its_2_nearest_C_Å": [1.291, 1.295, 1.298, 1.306, 1.316], "mean_distance_from_C_to_its_1_nearest_C_Å": [1.246, 1.248, 1.25, 1.256, 1.265]}, "charge_-1": {"plane": ["(0 1 0)", "(0 1 0)", null, "(0 0 1)", "(0 0 1)"], "change_in_formation_energy_meV": [417, 209, 0, -956, -1912], "mean_distance_from_B_to_its_4_nearest_C_Å": [1.58, 1.589, 1.599, 1.61, 1.62], "mean_distance_from_C_to_its_3_nearest_C_Å": [1.355, 1.361, 1.368, 1.373, 1.377]}, "(+1/0)_above_the_valence_band_eV": [1.1, 1.166, 1.224, 1.039, 0.844], "(0/-1)_above_the_valence_band_eV": [2.121, 2.258, 2.39, 2.162, 1.943]}, "uniaxial_stress_along_[1 1 0]_unless_another_is_named": {"strain_%": [-1.0, 0.0, 1.0], "stress_GPa": [-12.67, 0.0, 11.93], "volume_change_per_unit_strain": 0.87, "band_gap_eV": [5.246, 5.327, 5.129], "rise_of_the_valence_top_beyond_its_mean_slope_meV": [52, 0, 63], "what_spin–orbit_coupling_would_add_to_that_rise_meV": [-4, 0, -4], "charge_+1": {"direction": ["[1 0 -1]", null, "[1 1 0]"], "change_in_formation_energy_meV": [162, 0, -292], "the_same_at_the_conduction_band_meV": [81, 0, -490], "mean_distance_from_B_to_its_3_nearest_C_Å": [1.411, 1.411, 1.414], "mean_distance_from_C_to_its_1_nearest_B_Å": [1.322, 1.323, 1.325]}, "charge_0": {"direction": ["[1 0 -1]", null, "[0 1 1]"], "change_in_formation_energy_meV": [148, 0, -499], "mean_distance_from_B_to_its_4_nearest_C_Å": [1.56, 1.565, 1.573], "mean_distance_from_C_to_its_2_nearest_C_Å": [1.298, 1.298, 1.3], "mean_distance_from_C_to_its_1_nearest_C_Å": [1.249, 1.25, 1.252]}, "charge_-1": {"direction": ["[1 0 1]", null, "[1 1 0]"], "change_in_formation_energy_meV": [82, 0, -487], "mean_distance_from_B_to_its_4_nearest_C_Å": [1.594, 1.599, 1.605], "mean_distance_from_C_to_its_3_nearest_C_Å": [1.365, 1.368, 1.371]}, "(+1/0)_above_the_valence_band_eV": [1.21, 1.224, 1.017], "(0/-1)_above_the_valence_band_eV": [2.323, 2.39, 2.402]}}, "run_times": ["HSE06 relaxation and search for lower states of the perfect supercell, in the DFT code (256 atoms): 571 s on 8 vCPUs (AMD EPYC).", "HSE06 relaxation and search for lower states, in the DFT code, 3 runs (257 atoms): 22 to 31 s each on one H100.", "HSE06 relaxations and searches for lower states under strain of the perfect supercell, in the DFT code, 4 runs (256 atoms): 40 to 60 s each on one H200.", "HSE06 relaxations and searches for lower states under strain of the perfect supercell, in the DFT code, 4 runs (256 atoms): 32 to 60 s each on one H100.", "HSE06 relaxations and searches for lower states under strain, in the DFT code, 3 runs (257 atoms): 115 to 148 s each on one H100.", "r²SCAN relaxation and search for lower states of the perfect supercell, in the DFT code (256 atoms): 114 s on 8 vCPUs (AMD EPYC).", "r²SCAN relaxation, in the DFT code, 2 runs (257 atoms): 81 to 89 s each on 8 vCPUs (AMD EPYC 9755).", "HSE06 relaxation, in the DFT code, 2 runs (257 atoms): 12 to 13 s each on one H100.", "DD-r²SCAN relaxation and search for lower states of the perfect supercell, in the DFT code (256 atoms): 37 s on one H200.", "DD-r²SCAN relaxation and search for lower states, in the DFT code, 3 runs (257 atoms): 30 to 46 s each on one H100.", "r²SCAN relaxation and search for lower states, in the DFT code, 3 runs (257 atoms): 111 to 280 s each on 8 vCPUs (AMD EPYC 9755)."]}